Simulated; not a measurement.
{"material": "Fm-3m KF(100) on Cm AlGa₃N₄(010) [wurtzite (11-20)]", "family": "junctions of semiconductors and insulators", "design": {"substrate": "AlGa3N4", "film": "KF", "fit": 1}, "method": "One abrupt interface between two stoichiometric slabs in vacuum, at 0 K, with the film strained to the substrate. Indices are on the axes of each space group's standard setting. Each crystal was relaxed beforehand in r²SCAN+rVV10 in VASP. The learned potential PET-MAD ranked its faces and endings, and with D3 chose the arrangement, and but for magnetic metals and some other magnets set the film's thinning and inner displacements and each slab's far face, which DFT holds as they are. r²SCAN+rVV10 in our DFT code (PAW, 480 eV, dipole correction) relaxed up to 6 Å on each side of the interface, and the same atoms of each slab alone, for up to three pairs of endings. The values are those of the pair with the highest work of separation less the cost of its two cuts, which is the potential's less what the bare slabs gain in DFT. Band edges are those of the unstrained bulk crystals in HSE06, plus any spin–orbit shift from r²SCAN in VASP, lined up by the atoms' potentials in each slab's middle, and followed to the interface along any field there.", "check_against_measurements": {"summary": "The valence offsets were compared with published measurements on 103 pairs, whatever face was measured, and the conduction offsets on 40, many of them derived from measured gaps. They were 0.91 and 0.93 eV off (root mean square). Half of the valence offsets were within 0.38 eV, but 19 missed by over 1 eV, and the worst by 3.9 eV. Sorted afterwards, those with a face that is said to be made neutral by a partly filled plane, or with a warning of a field, did no better than predicting no change, and those with a gap of over 6 eV were about 1.2 eV off. The work and the dipole are unchecked. About a fifth of the library was added after this comparison: most of its magnets, ordered alloys and semimetals, every crystal of over 24 atoms, and those with Pr, Nd or a noble gas.", "properties": {"valence offset": {"bar": "missed, with a mean error in a change of 0.92 eV, against a bar of 0.35 and 1.76 for predicting no change", "least_change_taken_as_resolved": "0.95 eV"}, "conduction offset": {"bar": "missed, with a mean error in a change of 0.70 eV, against a bar of 0.35 and 1.42 for predicting no change", "least_change_taken_as_resolved": "0.95 eV"}}}, "known_limit": "Our DFT code often warns that a k-mesh, which is shifted off Γ, lacks the crystal's symmetry. For 107 bulk crystals with that warning, the HSE06 gaps were within 0.1 eV of VASP's. Its effect on the slabs is untested.", "warnings": ["AlGa₃N₄ is a small ordered cell, which stands for a crystal whose mixed atoms are usually disordered. Its gap and band edges may differ from a random one's by a few tenths of an eV.", "Nothing tests how far the two crystals would react in time, or whether this interface could be grown. Other faces, endings or oxygen contents can give very different values."], "substrate": {"formula": "AlGa3N4", "space_group": "Cm", "lattice_lengths_A": [11.642, 3.161, 5.475], "face": "(010)", "cells_in_the_ending": 1, "outer_planes_before_relaxing": "AlGa₃N₄, AlGa₃N₄ at 1.6 Å", "on_the_relaxed_bare_face": "each element's outermost atom lies at a depth of 0.0 Å for N, 0.2 Å for Ga and 0.3 Å for Al", "hse06_gap_eV": 3.73, "r2scan_rvv10_gap_without_spin_orbit_coupling_eV": 2.87, "spin_orbit_coupling_included": true, "bare_ionisation_energy_eV": 6.68, "bare_electron_affinity_eV": 2.95}, "film": {"formula": "KF", "space_group": "Fm-3m", "lattice_lengths_A": [5.277, 5.277, 5.277], "face": "(100)", "cells_in_the_ending": 1, "outer_planes_before_relaxing": "KF, KF at 2.6 Å", "on_the_relaxed_bare_face": "each element's outermost atom lies at a depth of 0.0 Å for K and 0.0 Å for F", "note": "The lattice lengths are the unstrained crystal's, and the bare levels the strained film's.", "hse06_gap_eV": 8.4, "r2scan_rvv10_gap_without_spin_orbit_coupling_eV": 6.93, "spin_orbit_coupling_included": false, "bare_ionisation_energy_eV": 7.71, "bare_electron_affinity_eV": -0.69}, "fit": "4 cells of KF(100) on 1 of AlGa₃N₄(010), with [001] along [001], in 56.3 Å² and 152 atoms; the film is strained by +3.8% and −2.6% in the plane and +0.1% along its normal", "values": {"valence_offset_eV": -4.46, "conduction_offset_eV": 0.2, "work_of_separation_J_per_m2": 1.05, "shortest_distance_across_A": 1.82, "interface_dipole_eV": -3.44, "alignment": "straddling (type I), with the lower conduction edge in AlGa₃N₄ and the higher valence edge in AlGa₃N₄"}, "standard_errors": {}, "definitions": {"valence_offset_eV": "The film's valence edge less the substrate's.", "conduction_offset_eV": "The film's conduction edge less the substrate's.", "work_of_separation_J_per_m2": "The energy to part the interface into two relaxed slabs, with the film still strained.", "shortest_distance_across_A": "The shortest distance between an atom of the substrate and one of the film.", "interface_dipole_eV": "How far joining raises the film's levels against the substrate's, from where a common vacuum level puts them."}, "search": ["the learned potential PET-MAD, with D3's dispersion, relaxed 32 placings, and has a work of separation of 1.13 J/m² for this one", "AlGa₃N₄ ends, before relaxing and in one cell of its face, in AlGa₃N₄, AlGa₃N₄ at 1.6 Å", "KF ends, before relaxing and in one cell of its face, in KF, KF at 2.6 Å", "AlGa₃N₄'s indices are on its ordered cell's axes, and its (010) is the (11-20) face of its parent wurtzite"], "other_endings": [], "bonding": "shortest distance across 1.82 Å (F–Al, the film's atom first); contacts within 1.17 times their covalent radii and 0.7 Å of both atoms' shortest: F–Al 1.8 per nm² at 1.82 Å, F–Ga 1.8 per nm² at 2.08 Å, K–N 7.1 per nm² at 2.57–2.60 Å", "structure": {"cell_A": [[5.475, 0.0, 0.0], [0.001, 10.274, 0.0], [0.0, 0.0, 50.4]], "symbols": "Ga Ga Ga Al N N N N Ga Ga Ga Al N N N N Ga Ga Ga Al N N N N Ga Ga Ga Al N N N N Ga Ga Ga Al N N N N Ga Ga Ga Al N N N N Ga Ga Ga Al N N N N Ga Ga Ga Al N N N N Ga Ga Ga Al N N N N Ga Ga Ga Al N N N N Ga Ga Ga Al N N N N Ga Ga Ga Al N N N N K F K F K F K F K F K F K F K F K F K F K F K F K F K F K F K F K F K F K F K F K F K F K F K F K F K F K F K F", "substrate_atoms": 96, "positions_from_the_learned_potential_A": [[2.54, 5.03, 7.54], [1.08, 2.45, 7.55], [2.56, 10.17, 7.54], [1.09, 7.61, 7.57], [2.76, 3.22, 7.4], [0.88, 0.65, 7.29], [2.71, 8.36, 7.34], [0.9, 5.85, 7.33], [5.45, 0.0, 8.86], [3.67, 7.72, 8.87], [5.46, 5.15, 8.86], [3.66, 2.59, 8.89], [0.04, 8.32, 8.92], [3.65, 5.78, 8.9], [5.44, 3.2, 8.91], [3.65, 0.69, 8.9], [2.73, 5.14, 10.51], [0.92, 2.58, 10.51], [2.74, 0.01, 10.51], [0.92, 7.72, 10.51], [2.78, 3.17, 10.5], [0.9, 0.63, 10.48], [2.71, 8.34, 10.49], [0.91, 5.81, 10.48], [5.48, 10.27, 12.07], [3.65, 7.72, 12.07], [0.01, 5.16, 12.07], [3.65, 2.59, 12.07], [0.04, 8.31, 12.07], [3.65, 5.77, 12.07], [5.44, 3.21, 12.07], [3.66, 0.69, 12.07], [2.74, 5.14, 13.65], [0.91, 2.58, 13.65], [2.75, 0.02, 13.65], [0.92, 7.72, 13.65], [2.78, 3.17, 13.65], [0.91, 0.64, 13.65], [2.7, 8.34, 13.65], [0.92, 5.83, 13.65], [5.48, 10.27, 15.23], [3.65, 7.72, 15.23], [0.01, 5.16, 15.23], [3.65, 2.59, 15.23], [0.04, 8.31, 15.23], [3.65, 5.77, 15.23], [5.44, 3.21, 15.23], [3.66, 0.69, 15.23], [2.74, 5.14, 16.81], [0.91, 2.58, 16.81], [2.75, 0.02, 16.81], [0.92, 7.72, 16.81], [2.78, 3.17, 16.81], [0.91, 0.64, 16.81], [2.7, 8.34, 16.81], [0.92, 5.83, 16.81], [5.48, 10.27, 18.39], [3.65, 7.72, 18.39], [0.01, 5.16, 18.39], [3.65, 2.59, 18.39], [0.04, 8.31, 18.39], [3.65, 5.77, 18.39], [5.44, 3.21, 18.39], [3.66, 0.69, 18.39], [2.74, 5.13, 19.97], [0.92, 2.59, 19.97], [2.75, 0.02, 19.97], [0.92, 7.72, 19.97], [2.78, 3.18, 19.97], [0.92, 0.64, 19.96], [2.71, 8.34, 19.98], [0.92, 5.83, 19.96], [5.47, 0.0, 21.52], [3.65, 7.72, 21.56], [0.0, 5.16, 21.52], [3.65, 2.59, 21.56], [0.04, 8.32, 21.53], [3.64, 5.78, 21.55], [5.44, 3.21, 21.54], [3.65, 0.68, 21.55], [2.72, 5.14, 23.16], [0.92, 2.6, 23.16], [2.74, 0.03, 23.16], [0.92, 7.74, 23.14], [2.76, 3.19, 23.14], [0.93, 0.66, 23.12], [2.69, 8.35, 23.16], [0.92, 5.84, 23.12], [5.3, 10.18, 24.47], [3.73, 7.66, 24.65], [5.31, 5.05, 24.47], [3.72, 2.54, 24.65], [0.01, 8.36, 24.62], [3.63, 5.79, 24.7], [5.43, 3.23, 24.66], [3.66, 0.72, 24.67], [3.22, 5.38, 43.11], [0.48, 5.38, 43.09], [0.49, 5.38, 40.47], [3.22, 5.38, 40.48], [3.22, 5.38, 37.82], [0.48, 5.38, 37.82], [0.48, 5.38, 35.18], [3.22, 5.38, 35.18], [3.22, 5.38, 32.54], [0.48, 5.38, 32.54], [0.45, 5.38, 29.93], [3.19, 5.38, 29.85], [3.11, 5.4, 27.22], [0.41, 5.38, 27.36], [3.22, 0.24, 43.11], [0.48, 0.24, 43.09], [0.49, 0.25, 40.47], [3.21, 0.25, 40.48], [3.22, 0.24, 37.82], [0.48, 0.24, 37.82], [0.48, 0.24, 35.18], [3.22, 0.24, 35.18], [3.22, 0.24, 32.54], [0.48, 0.24, 32.54], [0.45, 0.24, 29.92], [3.19, 0.26, 29.84], [3.11, 0.25, 27.18], [0.41, 0.27, 27.33], [0.48, 7.95, 43.11], [3.22, 7.95, 43.09], [3.23, 7.95, 40.47], [0.48, 7.95, 40.48], [0.48, 7.95, 37.82], [3.22, 7.95, 37.82], [3.22, 7.95, 35.18], [0.48, 7.95, 35.18], [0.48, 7.95, 32.54], [3.22, 7.95, 32.54], [3.23, 7.96, 29.95], [0.48, 7.95, 29.85], [0.55, 7.95, 27.17], [3.16, 8.01, 26.53], [0.48, 2.81, 43.11], [3.22, 2.81, 43.09], [3.23, 2.82, 40.47], [0.48, 2.81, 40.48], [0.48, 2.81, 37.82], [3.22, 2.81, 37.82], [3.22, 2.81, 35.18], [0.48, 2.81, 35.18], [0.48, 2.81, 32.54], [3.22, 2.81, 32.54], [3.22, 2.82, 29.99], [0.48, 2.81, 29.85], [0.58, 2.82, 27.17], [3.09, 2.92, 26.3]], "relaxed_positions_A": [[2.54, 5.03, 7.54], [1.08, 2.45, 7.55], [2.56, 10.17, 7.54], [1.09, 7.61, 7.57], [2.76, 3.22, 7.4], [0.88, 0.65, 7.29], [2.71, 8.36, 7.34], [0.9, 5.85, 7.33], [5.45, 0.0, 8.86], [3.67, 7.72, 8.87], [5.46, 5.15, 8.86], [3.66, 2.59, 8.89], [0.04, 8.32, 8.92], [3.65, 5.78, 8.9], [5.44, 3.2, 8.91], [3.65, 0.69, 8.9], [2.73, 5.14, 10.51], [0.92, 2.58, 10.51], [2.74, 0.01, 10.51], [0.92, 7.72, 10.51], [2.78, 3.17, 10.5], [0.9, 0.63, 10.48], [2.71, 8.34, 10.49], [0.91, 5.81, 10.48], [5.48, 10.27, 12.07], [3.65, 7.72, 12.07], [0.01, 5.16, 12.07], [3.65, 2.59, 12.07], [0.04, 8.31, 12.07], [3.65, 5.77, 12.07], [5.44, 3.21, 12.07], [3.66, 0.69, 12.07], [2.74, 5.14, 13.65], [0.91, 2.58, 13.65], [2.75, 0.02, 13.65], [0.92, 7.72, 13.65], [2.78, 3.17, 13.65], [0.91, 0.64, 13.65], [2.7, 8.34, 13.65], [0.92, 5.83, 13.65], [5.48, 10.27, 15.23], [3.65, 7.72, 15.23], [0.01, 5.16, 15.23], [3.65, 2.59, 15.23], [0.04, 8.31, 15.23], [3.65, 5.77, 15.23], [5.44, 3.21, 15.23], [3.66, 0.69, 15.23], [2.74, 5.14, 16.81], [0.91, 2.58, 16.81], [2.75, 0.02, 16.81], [0.92, 7.72, 16.81], [2.78, 3.17, 16.81], [0.91, 0.64, 16.81], [2.7, 8.34, 16.81], [0.92, 5.83, 16.81], [5.48, 10.27, 18.39], [3.65, 7.72, 18.39], [0.01, 5.16, 18.39], [3.65, 2.59, 18.39], [0.04, 8.31, 18.39], [3.65, 5.77, 18.39], [5.44, 3.21, 18.39], [3.66, 0.69, 18.39], [2.74, 5.14, 19.98], [0.92, 2.58, 19.97], [2.75, 0.02, 19.97], [0.92, 7.73, 19.97], [2.78, 3.18, 19.98], [0.92, 0.64, 19.97], [2.71, 8.34, 19.98], [0.92, 5.83, 19.97], [5.47, 0.0, 21.53], [3.65, 7.72, 21.56], [0.0, 5.15, 21.52], [3.65, 2.59, 21.56], [0.04, 8.32, 21.54], [3.64, 5.78, 21.56], [5.44, 3.21, 21.54], [3.66, 0.68, 21.55], [2.72, 5.14, 23.16], [0.92, 2.59, 23.16], [2.74, 0.03, 23.16], [0.91, 7.74, 23.15], [2.77, 3.18, 23.15], [0.93, 0.66, 23.13], [2.69, 8.35, 23.17], [0.92, 5.84, 23.13], [5.31, 10.18, 24.48], [3.73, 7.65, 24.64], [5.31, 5.04, 24.48], [3.72, 2.54, 24.66], [0.0, 8.36, 24.63], [3.63, 5.79, 24.72], [5.43, 3.22, 24.67], [3.66, 0.71, 24.68], [3.2, 5.38, 43.09], [0.46, 5.38, 43.06], [0.47, 5.39, 40.44], [3.2, 5.39, 40.45], [3.2, 5.38, 37.8], [0.46, 5.38, 37.8], [0.46, 5.38, 35.16], [3.2, 5.38, 35.16], [3.2, 5.38, 32.52], [0.46, 5.38, 32.52], [0.44, 5.38, 29.89], [3.18, 5.38, 29.9], [3.1, 5.37, 27.2], [0.4, 5.35, 27.37], [3.2, 0.24, 43.09], [0.46, 0.24, 43.06], [0.47, 0.25, 40.44], [3.2, 0.25, 40.45], [3.2, 0.25, 37.8], [0.46, 0.25, 37.8], [0.46, 0.25, 35.16], [3.2, 0.25, 35.16], [3.2, 0.25, 32.52], [0.46, 0.25, 32.52], [0.44, 0.24, 29.87], [3.18, 0.26, 29.88], [3.09, 0.21, 27.16], [0.4, 0.24, 27.34], [0.46, 7.95, 43.09], [3.2, 7.95, 43.06], [3.21, 7.96, 40.44], [0.46, 7.96, 40.45], [0.46, 7.95, 37.8], [3.2, 7.95, 37.8], [3.2, 7.95, 35.16], [0.46, 7.95, 35.16], [0.46, 7.95, 32.52], [3.2, 7.95, 32.52], [3.22, 7.95, 29.84], [0.48, 7.95, 29.89], [0.54, 7.91, 27.14], [3.18, 7.99, 26.62], [0.46, 2.81, 43.09], [3.2, 2.81, 43.06], [3.21, 2.82, 40.44], [0.46, 2.82, 40.45], [0.46, 2.81, 37.8], [3.2, 2.81, 37.8], [3.2, 2.81, 35.16], [0.46, 2.81, 35.16], [0.46, 2.81, 32.52], [3.2, 2.81, 32.52], [3.22, 2.82, 29.91], [0.48, 2.81, 29.89], [0.57, 2.79, 27.14], [3.11, 2.9, 26.34]], "largest_force_eV_per_A": 0.055}, "run_times": ["structure search with the learned potential PET-MAD and D3 (152 atoms): 380 s on 16 vCPUs (AMD EPYC).", "r²SCAN+rVV10 potentials and edges of a bulk crystal in our DFT code, 2 runs (2 to 8 atoms): 5 to 8 s each on 16 vCPUs (AMD EPYC, Intel Xeon).", "HSE06 band edges of a bulk crystal in our DFT code, 2 runs (2 to 8 atoms): 5 to 14 s each on 16 vCPUs (AMD EPYC, Intel Xeon).", "r²SCAN+rVV10 relaxation of a slab in our DFT code, 3 runs (56 to 152 atoms): 28 to 339 s each on 16 vCPUs (AMD EPYC, Intel Xeon).", "r²SCAN+rVV10 single point of a slab in our DFT code, 3 runs (56 to 152 atoms): 11 to 99 s each on 16 vCPUs (AMD EPYC)."]}